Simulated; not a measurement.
{"material": "P2₁/m HfS₃(001) on F-43m BeTe(110)", "family": "junctions of semiconductors and insulators", "design": {"substrate": "BeTe", "film": "HfS3", "fit": 1}, "method": "One abrupt interface between two stoichiometric slabs in vacuum, at 0 K, with the film strained to the substrate. Indices are on the axes of each space group's standard setting. Each crystal was relaxed beforehand in r²SCAN+rVV10 in VASP. The learned potential PET-MAD ranked its faces and endings, and with D3 chose the arrangement, and but for magnetic metals and some other magnets set the film's thinning and inner displacements and each slab's far face, which DFT holds as they are. r²SCAN+rVV10 in our DFT code (PAW, 480 eV, dipole correction) relaxed up to 6 Å on each side of the interface, and the same atoms of each slab alone, for up to three pairs of endings. The values are those of the pair with the highest work of separation less the cost of its two cuts, which is the potential's less what the bare slabs gain in DFT. Band edges are those of the unstrained bulk crystals in HSE06, plus any spin–orbit shift from r²SCAN in VASP, lined up by the atoms' potentials in each slab's middle, and followed to the interface along any field there.", "check_against_measurements": {"summary": "The valence offsets were compared with published measurements on 103 pairs, whatever face was measured, and the conduction offsets on 40, many of them derived from measured gaps. They were 0.91 and 0.93 eV off (root mean square). Half of the valence offsets were within 0.38 eV, but 19 missed by over 1 eV, and the worst by 3.9 eV. Sorted afterwards, those with a face that is said to be made neutral by a partly filled plane, or with a warning of a field, did no better than predicting no change, and those with a gap of over 6 eV were about 1.2 eV off. The work and the dipole are unchecked. About a fifth of the library was added after this comparison: most of its magnets, ordered alloys and semimetals, every crystal of over 24 atoms, and those with Pr, Nd or a noble gas.", "properties": {"valence offset": {"bar": "missed, with a mean error in a change of 0.92 eV, against a bar of 0.35 and 1.76 for predicting no change", "least_change_taken_as_resolved": "0.95 eV"}, "conduction offset": {"bar": "missed, with a mean error in a change of 0.70 eV, against a bar of 0.35 and 1.42 for predicting no change", "least_change_taken_as_resolved": "0.95 eV"}}}, "known_limit": "Our DFT code often warns that a k-mesh, which is shifted off Γ, lacks the crystal's symmetry. For 107 bulk crystals with that warning, the HSE06 gaps were within 0.1 eV of VASP's. Its effect on the slabs is untested.", "warnings": ["Nothing tests how far the two crystals would react in time, or whether this interface could be grown. Other faces, endings or oxygen contents can give very different values."], "substrate": {"formula": "BeTe", "space_group": "F-43m", "lattice_lengths_A": [5.645, 5.645, 5.645], "face": "(110)", "cells_in_the_ending": 1, "outer_planes_before_relaxing": "BeTe, BeTe at 2.0 Å", "on_the_relaxed_bare_face": "each element's outermost atom lies at a depth of 0.0 Å for Te and 0.6 Å for Be", "hse06_gap_eV": 2.38, "r2scan_rvv10_gap_without_spin_orbit_coupling_eV": 2.3, "spin_orbit_coupling_included": true, "bare_ionisation_energy_eV": 5.42, "bare_electron_affinity_eV": 3.03}, "film": {"formula": "HfS3", "space_group": "P2_1/m", "lattice_lengths_A": [5.096, 3.591, 8.996], "face": "(001)", "cells_in_the_ending": 1, "outer_planes_before_relaxing": "S₂, Hf at 1.6 Å, S at 2.5 Å", "on_the_relaxed_bare_face": "each element's outermost atom lies at a depth of 0.0 Å for S and 1.6 Å for Hf", "note": "The lattice lengths are the unstrained crystal's, and the bare levels the strained film's.", "hse06_gap_eV": 1.94, "r2scan_rvv10_gap_without_spin_orbit_coupling_eV": 1.41, "spin_orbit_coupling_included": true, "bare_ionisation_energy_eV": 6.39, "bare_electron_affinity_eV": 4.45}, "fit": "4 cells of HfS₃(001) on 3 of BeTe(110), with [010] along [1-1-2], in 67.6 Å² and 156 atoms; the film is strained by −3.7% and −4.1% in the plane and +2.6% along its normal", "values": {"valence_offset_eV": -0.95, "conduction_offset_eV": -1.39, "work_of_separation_J_per_m2": 0.23, "shortest_distance_across_A": 3.56, "interface_dipole_eV": 0.03, "alignment": "staggered (type II), with the lower conduction edge in HfS₃ and the higher valence edge in BeTe"}, "standard_errors": {}, "definitions": {"valence_offset_eV": "The film's valence edge less the substrate's.", "conduction_offset_eV": "The film's conduction edge less the substrate's.", "work_of_separation_J_per_m2": "The energy to part the interface into two relaxed slabs, with the film still strained.", "shortest_distance_across_A": "The shortest distance between an atom of the substrate and one of the film.", "interface_dipole_eV": "How far joining raises the film's levels against the substrate's, from where a common vacuum level puts them."}, "search": ["the learned potential PET-MAD, with D3's dispersion, relaxed 32 placings, and has a work of separation of 0.23 J/m² for this one", "BeTe ends, before relaxing and in one cell of its face, in BeTe, BeTe at 2.0 Å", "HfS₃ ends, before relaxing and in one cell of its face, in S₂, Hf at 1.6 Å, S at 2.5 Å"], "other_endings": [], "bonding": "shortest distance across 3.56 Å (S–Te, the film's atom first); contacts within 1.17 times their covalent radii and 0.7 Å of both atoms' shortest: none", "structure": {"cell_A": [[3.992, 5.645, 0.0], [-7.983, 5.645, 0.0], [0.0, 0.0, 60.48]], "symbols": "Be Te Be Te Be Te Be Te Be Te Be Te Be Te Be Te Be Te Be Te Be Te Be Te Be Te Be Te Be Te Be Te Be Te Be Te Be Te Be Te Be Te Be Te Be Te Be Te Be Te Be Te Be Te Be Te Be Te Be Te S S Hf S S Hf S S S S Hf S S Hf S S S S Hf S S Hf S S S S Hf S S Hf S S S S Hf S S Hf S S S S Hf S S Hf S S S S Hf S S Hf S S S S Hf S S Hf S S S S Hf S S Hf S S S S Hf S S Hf S S S S Hf S S Hf S S S S Hf S S Hf S S", "substrate_atoms": 60, "positions_from_the_learned_potential_A": [[-1.99, 8.06, 7.9], [-3.99, 6.95, 7.26], [-3.99, 5.66, 9.35], [-5.98, 4.24, 9.43], [-1.99, 8.46, 11.42], [-3.99, 7.04, 11.39], [-3.99, 5.64, 13.39], [-5.99, 4.23, 13.39], [-2.0, 8.47, 15.38], [-3.99, 7.06, 15.38], [-3.99, 5.64, 17.38], [-5.99, 4.23, 17.38], [-2.0, 8.47, 19.38], [-3.99, 7.06, 19.38], [-4.0, 5.64, 21.35], [-2.0, 9.87, 21.36], [-2.0, 8.47, 23.39], [-4.0, 7.06, 23.35], [-4.0, 5.24, 24.87], [-2.01, 9.75, 25.45], [-5.98, 8.06, 7.9], [0.01, 1.3, 7.26], [0.0, 0.01, 9.35], [2.0, 4.24, 9.43], [-5.99, 8.46, 11.42], [0.0, 1.4, 11.39], [0.0, 0.0, 13.39], [2.0, 4.23, 13.39], [-5.99, 8.47, 15.38], [0.0, 1.41, 15.38], [-7.98, 5.64, 17.38], [2.0, 4.23, 17.38], [-5.99, 8.47, 19.38], [-0.0, 1.41, 19.38], [3.99, 5.64, 21.35], [1.99, 4.22, 21.38], [1.99, 2.83, 23.43], [-0.01, 1.41, 23.35], [-4.0, 10.89, 24.88], [1.99, 4.13, 25.5], [-1.99, 2.41, 7.9], [0.01, 6.95, 7.26], [0.0, 5.66, 9.35], [-1.99, 4.24, 9.43], [-1.99, 2.81, 11.42], [0.0, 7.04, 11.39], [-0.0, 5.64, 13.39], [-2.0, 4.23, 13.39], [-2.0, 2.82, 15.38], [0.0, 7.06, 15.38], [0.0, 5.64, 17.38], [-2.0, 4.23, 17.38], [-2.0, 2.82, 19.38], [0.0, 7.06, 19.38], [-0.0, 5.63, 21.35], [-2.0, 4.22, 21.37], [-2.01, 2.82, 23.4], [-0.01, 7.05, 23.34], [-0.02, 5.24, 24.88], [-2.01, 4.11, 25.47], [-0.76, 6.66, 53.2], [-3.06, 8.28, 53.22], [-2.9, 10.28, 51.62], [-0.9, 8.87, 50.67], [-3.9, 8.87, 49.72], [-1.9, 7.46, 48.79], [-1.75, 9.48, 47.19], [-0.07, 8.27, 47.19], [-3.81, 8.84, 44.06], [-2.13, 7.62, 44.08], [-1.97, 9.63, 42.48], [0.02, 8.22, 41.53], [-2.97, 8.22, 40.58], [-0.98, 6.81, 39.63], [-0.82, 8.83, 38.04], [-3.13, 10.44, 38.04], [-2.89, 8.18, 34.91], [-1.21, 6.97, 34.92], [-1.05, 8.98, 33.32], [-3.05, 10.39, 32.39], [-2.04, 7.57, 31.44], [-4.04, 8.98, 30.5], [0.15, 8.14, 28.82], [-2.14, 9.75, 29.01], [-4.75, 9.48, 53.2], [0.93, 5.45, 53.22], [1.09, 7.46, 51.62], [3.09, 6.05, 50.67], [0.1, 6.05, 49.72], [2.09, 4.64, 48.79], [2.24, 6.66, 47.19], [-4.06, 11.09, 47.19], [0.18, 6.01, 44.06], [1.86, 4.8, 44.08], [2.02, 6.81, 42.48], [-3.97, 11.04, 41.53], [1.02, 5.4, 40.58], [-4.97, 9.63, 39.63], [3.17, 6.01, 38.04], [0.86, 7.62, 38.04], [1.1, 5.36, 34.91], [2.78, 4.14, 34.92], [2.94, 6.16, 33.32], [0.95, 7.57, 32.38], [1.95, 4.75, 31.44], [-0.04, 6.17, 30.49], [-3.83, 10.95, 28.84], [1.84, 6.94, 28.94], [-2.75, 3.84, 53.2], [-5.06, 5.45, 53.22], [-4.89, 7.46, 51.62], [-2.9, 6.05, 50.67], [-5.89, 6.05, 49.72], [-3.9, 4.64, 48.79], [-3.74, 6.66, 47.19], [-2.06, 5.45, 47.19], [-5.81, 6.01, 44.06], [-4.13, 4.8, 44.08], [-3.97, 6.81, 42.48], [-1.97, 5.4, 41.53], [-4.97, 5.4, 40.58], [-2.97, 3.99, 39.63], [-2.82, 6.01, 38.04], [-5.13, 7.62, 38.04], [-4.88, 5.36, 34.91], [-3.2, 4.14, 34.92], [-3.04, 6.16, 33.32], [-5.03, 7.57, 32.39], [-4.04, 4.75, 31.44], [-6.03, 6.16, 30.5], [-1.94, 5.39, 28.97], [-4.25, 7.02, 28.81], [-6.74, 6.66, 53.2], [-1.06, 2.63, 53.22], [-0.9, 4.64, 51.62], [1.09, 3.23, 50.67], [-1.9, 3.23, 49.72], [0.09, 1.82, 48.79], [0.25, 3.84, 47.19], [-6.05, 8.27, 47.19], [-1.82, 3.19, 44.06], [-0.14, 1.97, 44.08], [0.03, 3.99, 42.48], [-5.96, 8.22, 41.53], [-0.98, 2.58, 40.58], [-6.97, 6.81, 39.63], [1.17, 3.18, 38.04], [-1.14, 4.79, 38.04], [-0.89, 2.54, 34.91], [0.79, 1.32, 34.92], [0.95, 3.33, 33.32], [-1.04, 4.75, 32.38], [-0.05, 1.92, 31.43], [-2.04, 3.33, 30.48], [-5.95, 8.2, 28.99], [-0.24, 4.19, 28.85]], "relaxed_positions_A": [[-1.99, 8.06, 7.9], [-3.99, 6.95, 7.26], [-3.99, 5.66, 9.35], [-5.98, 4.24, 9.43], [-1.99, 8.46, 11.42], [-3.99, 7.04, 11.39], [-3.99, 5.64, 13.39], [-5.99, 4.23, 13.39], [-2.0, 8.47, 15.38], [-3.99, 7.06, 15.38], [-3.99, 5.64, 17.38], [-5.99, 4.23, 17.38], [-2.0, 8.47, 19.38], [-3.99, 7.06, 19.38], [-3.99, 5.64, 21.35], [-2.0, 9.87, 21.37], [-2.0, 8.47, 23.39], [-4.0, 7.06, 23.35], [-3.99, 5.26, 24.89], [-2.0, 9.76, 25.46], [-5.98, 8.06, 7.9], [0.01, 1.3, 7.26], [0.0, 0.01, 9.35], [2.0, 4.24, 9.43], [-5.99, 8.46, 11.42], [0.0, 1.4, 11.39], [0.0, 0.0, 13.39], [2.0, 4.23, 13.39], [-5.99, 8.47, 15.38], [0.0, 1.41, 15.38], [-7.98, 5.64, 17.38], [2.0, 4.23, 17.38], [-5.99, 8.47, 19.38], [0.0, 1.41, 19.38], [3.99, 5.64, 21.35], [1.99, 4.22, 21.38], [1.99, 2.84, 23.42], [-0.0, 1.42, 23.35], [-3.99, 10.91, 24.89], [1.99, 4.14, 25.5], [-1.99, 2.41, 7.9], [0.01, 6.95, 7.26], [0.0, 5.66, 9.35], [-1.99, 4.24, 9.43], [-1.99, 2.81, 11.42], [0.0, 7.04, 11.39], [0.0, 5.64, 13.39], [-2.0, 4.23, 13.39], [-2.0, 2.82, 15.38], [0.0, 7.06, 15.38], [0.0, 5.64, 17.38], [-2.0, 4.23, 17.38], [-2.0, 2.82, 19.38], [0.0, 7.06, 19.38], [-0.0, 5.64, 21.35], [-2.0, 4.22, 21.38], [-2.0, 2.82, 23.4], [-0.01, 7.06, 23.35], [-0.01, 5.25, 24.89], [-2.01, 4.11, 25.48], [-0.75, 6.66, 53.23], [-3.06, 8.28, 53.25], [-2.9, 10.29, 51.65], [-0.9, 8.88, 50.7], [-3.89, 8.88, 49.75], [-1.9, 7.47, 48.82], [-1.74, 9.49, 47.22], [-0.06, 8.27, 47.22], [-3.81, 8.84, 44.09], [-2.13, 7.62, 44.11], [-1.97, 9.64, 42.51], [0.03, 8.22, 41.56], [-2.97, 8.23, 40.61], [-0.98, 6.81, 39.66], [-0.82, 8.83, 38.07], [-3.13, 10.44, 38.07], [-2.89, 8.19, 34.94], [-1.21, 6.97, 34.95], [-1.04, 8.98, 33.35], [-3.05, 10.4, 32.4], [-2.04, 7.57, 31.45], [-4.04, 8.98, 30.49], [0.16, 8.14, 28.81], [-2.12, 9.75, 29.02], [-4.75, 9.49, 53.23], [0.93, 5.46, 53.25], [1.09, 7.47, 51.65], [3.09, 6.05, 50.7], [0.1, 6.05, 49.75], [2.09, 4.64, 48.82], [2.25, 6.66, 47.22], [-4.06, 11.09, 47.22], [0.18, 6.02, 44.09], [1.86, 4.8, 44.11], [2.02, 6.81, 42.51], [-3.97, 11.04, 41.56], [1.02, 5.4, 40.61], [-4.97, 9.64, 39.66], [3.17, 6.01, 38.07], [0.86, 7.62, 38.07], [1.1, 5.37, 34.94], [2.78, 4.15, 34.95], [2.95, 6.16, 33.35], [0.95, 7.58, 32.39], [1.95, 4.75, 31.45], [-0.04, 6.17, 30.49], [-3.82, 10.94, 28.81], [1.86, 6.94, 28.95], [-2.75, 3.84, 53.23], [-5.05, 5.46, 53.25], [-4.89, 7.47, 51.65], [-2.9, 6.05, 50.7], [-5.89, 6.05, 49.75], [-3.9, 4.64, 48.82], [-3.74, 6.66, 47.22], [-2.06, 5.45, 47.22], [-5.81, 6.02, 44.09], [-4.13, 4.8, 44.11], [-3.96, 6.81, 42.51], [-1.97, 5.4, 41.56], [-4.97, 5.4, 40.61], [-2.97, 3.99, 39.66], [-2.82, 6.01, 38.07], [-5.13, 7.62, 38.07], [-4.88, 5.37, 34.94], [-3.2, 4.15, 34.95], [-3.04, 6.16, 33.35], [-5.03, 7.57, 32.4], [-4.04, 4.75, 31.45], [-6.03, 6.16, 30.5], [-1.95, 5.4, 28.98], [-4.26, 7.02, 28.8], [-6.74, 6.66, 53.23], [-1.06, 2.64, 53.25], [-0.9, 4.64, 51.65], [1.09, 3.23, 50.7], [-1.9, 3.23, 49.75], [0.1, 1.82, 48.82], [0.25, 3.84, 47.22], [-6.05, 8.27, 47.22], [-1.81, 3.2, 44.09], [-0.13, 1.98, 44.11], [0.03, 3.99, 42.51], [-5.96, 8.22, 41.56], [-0.97, 2.58, 40.61], [-6.96, 6.81, 39.66], [1.17, 3.19, 38.07], [-1.14, 4.8, 38.07], [-0.89, 2.54, 34.94], [0.79, 1.33, 34.95], [0.95, 3.34, 33.35], [-1.04, 4.75, 32.4], [-0.05, 1.93, 31.45], [-2.04, 3.34, 30.49], [-5.96, 8.21, 28.99], [-0.25, 4.19, 28.83]], "largest_force_eV_per_A": 0.02}, "notes_on_the_results": {"warnings": ["In the slab of HfS₃, the elements' potentials have shifted from the bulk's by amounts that differ by 0.30 eV, and their mean places its edges."]}, "run_times": ["structure search with the learned potential PET-MAD and D3 (156 atoms): 256 s on 16 vCPUs (AMD EPYC).", "r²SCAN+rVV10 potentials and edges of a bulk crystal in our DFT code, 2 runs (2 to 8 atoms): 4 to 7 s each on 16 vCPUs (AMD EPYC, Intel Xeon).", "HSE06 band edges of a bulk crystal in our DFT code, 2 runs (2 to 8 atoms): 6 to 13 s each on 16 vCPUs (Intel Xeon).", "r²SCAN+rVV10 relaxation of a slab in our DFT code, 3 runs (60 to 156 atoms): 25 to 214 s each on 16 vCPUs (Intel Xeon).", "r²SCAN+rVV10 single point of a slab in our DFT code, 3 runs (60 to 156 atoms): 33 to 256 s each on 16 vCPUs (Intel Xeon)."]}